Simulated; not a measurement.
{"series": "Diffusion of C along grain boundaries of Ir (fcc)", "what_changes": "the boundary", "about": "These values are gathered from the members' own records, and the series may have further members that aren't given here. A pair of members is compared in the methods that have both. The methods disagree on it if two put it in opposite orders, each by more than any stated margin, and it's otherwise too close to tell if one is within that margin. Signs are counted likewise. A percentage is null where the mean size is within the margin. Agreement between methods doesn't show that they're right.", "quantities": [{"quantity": "activation energy in the easiest direction, in eV", "methods_and_checks": ["r²SCAN forms and saddles in the DFT code, from a learned potential's search, with the other methods as single points on those structures, scaled to their own lattices. They're at 0 K, with one defect in a small periodic cell. Each activation energy counts from the lowest state in its own cell, so a boundary that binds the mover can have a higher one than the crystal and still carry more. H, B, C, N and O were made to travel only as interstitials. This sort missed its lab check, of activation energies in metals. Differences between guests in one metal were off by 0.41 eV, or 148% of their measured size. Differences between metals' self-diffusion were off by 0.50 eV, or 54% of their measured size. Most guests' measurements are of the triple product, which includes segregation, and were compared with the route's top over the guest in the perfect crystal. The median of three of our higher-energy boundaries stood for a polycrystal. Each was taken in its easiest direction, though a real polycrystal needs the harder ones too."], "members": [{"member": "Σ3 (111)[1-10] symmetric tilt boundary", "r²SCAN": 1.2, "PBEsol": 1.41, "RPBE": 1.19}, {"member": "Σ11 (113)[1-10] symmetric tilt boundary", "r²SCAN": 0.98, "PBEsol": 1.26, "RPBE": 0.95}, {"member": "Σ3 (112)[1-10] symmetric tilt boundary", "r²SCAN": 0.43, "PBEsol": 0.49, "RPBE": 0.41}, {"member": "Σ9 (221)[1-10] symmetric tilt boundary", "r²SCAN": 0.63, "PBEsol": 0.61, "RPBE": 0.58}, {"member": "Σ5 (001) twist boundary", "r²SCAN": 1.23, "PBEsol": 1.25, "RPBE": 1.12}, {"member": "Σ7 (321)[-111] symmetric tilt boundary", "r²SCAN": 0.69, "PBEsol": 0.67, "RPBE": 0.65}, {"member": "Σ9 (114)[1-10] symmetric tilt boundary", "r²SCAN": 0.77, "PBEsol": 0.63, "RPBE": 0.64}, {"member": "Σ5 (210)[001] symmetric tilt boundary", "r²SCAN": 0.81, "PBEsol": 1.04, "RPBE": 0.79}, {"member": "Σ5 (310)[001] symmetric tilt boundary", "r²SCAN": 0.75, "PBEsol": 0.77, "RPBE": 0.7}], "agreement": {"margin": 0.05, "all methods": {"on_each_member's_sign": {"agree": 9, "disagree": 0}, "on_each_pair's_order": {"agree": 29, "disagree": 0, "too_close_to_tell": 7}}, "PBEsol against r²SCAN": {"on_each_member's_sign": {"agree": 9, "disagree": 0}, "on_each_pair's_order": {"agree": 30, "disagree": 0, "too_close_to_tell": 6}, "mean_difference": 0.0711, "mean_absolute_difference_as_percent_of_the_mean_size": 13.4, "mean_absolute_difference_in_changes_between_members_as_percent_of_their_mean_size": 52.8}, "RPBE against r²SCAN": {"on_each_member's_sign": {"agree": 9, "disagree": 0}, "on_each_pair's_order": {"agree": 31, "disagree": 0, "too_close_to_tell": 5}, "mean_difference": -0.0511, "mean_absolute_difference_as_percent_of_the_mean_size": 6.1, "mean_absolute_difference_in_changes_between_members_as_percent_of_their_mean_size": 15.0}}}, {"quantity": "segregation energy of the lowest state, in eV (negative where it's bound)", "methods_and_checks": ["r²SCAN forms and saddles in the DFT code, from a learned potential's search, with the other methods as single points on those structures, scaled to their own lattices. They're at 0 K, with one defect in a small periodic cell. Each activation energy counts from the lowest state in its own cell, so a boundary that binds the mover can have a higher one than the crystal and still carry more. H, B, C, N and O were made to travel only as interstitials. This sort missed its lab check, of activation energies in metals. Differences between guests in one metal were off by 0.41 eV, or 148% of their measured size. Differences between metals' self-diffusion were off by 0.50 eV, or 54% of their measured size. Most guests' measurements are of the triple product, which includes segregation, and were compared with the route's top over the guest in the perfect crystal. The median of three of our higher-energy boundaries stood for a polycrystal. Each was taken in its easiest direction, though a real polycrystal needs the harder ones too."], "members": [{"member": "Σ3 (111)[1-10] symmetric tilt boundary", "r²SCAN": 0.02, "PBEsol": 0.01, "RPBE": 0.01}, {"member": "Σ11 (113)[1-10] symmetric tilt boundary", "r²SCAN": -0.56, "PBEsol": -0.66, "RPBE": -0.5}, {"member": "Σ3 (112)[1-10] symmetric tilt boundary", "r²SCAN": -1.06, "PBEsol": -1.11, "RPBE": -0.92}, {"member": "Σ9 (221)[1-10] symmetric tilt boundary", "r²SCAN": -1.74, "PBEsol": -1.71, "RPBE": -1.51}, {"member": "Σ5 (001) twist boundary", "r²SCAN": -1.21, "PBEsol": -1.06, "RPBE": -1.03}, {"member": "Σ7 (321)[-111] symmetric tilt boundary", "r²SCAN": -1.44, "PBEsol": -1.38, "RPBE": -1.28}, {"member": "Σ9 (114)[1-10] symmetric tilt boundary", "r²SCAN": -1.83, "PBEsol": -1.74, "RPBE": -1.56}, {"member": "Σ5 (210)[001] symmetric tilt boundary", "r²SCAN": -1.69, "PBEsol": -1.72, "RPBE": -1.52}, {"member": "Σ5 (310)[001] symmetric tilt boundary", "r²SCAN": -1.92, "PBEsol": -1.85, "RPBE": -1.7}], "agreement": {"margin": 0.05, "all methods": {"on_each_member's_sign": {"agree": 8, "disagree": 0, "too_close_to_tell": 1}, "on_each_pair's_order": {"agree": 32, "disagree": 0, "too_close_to_tell": 4}}, "PBEsol against r²SCAN": {"on_each_member's_sign": {"agree": 8, "disagree": 0, "too_close_to_tell": 1}, "on_each_pair's_order": {"agree": 32, "disagree": 0, "too_close_to_tell": 4}, "mean_difference": 0.0233, "mean_absolute_difference_as_percent_of_the_mean_size": 5.1, "mean_absolute_difference_in_changes_between_members_as_percent_of_their_mean_size": 12.6}, "RPBE against r²SCAN": {"on_each_member's_sign": {"agree": 8, "disagree": 0, "too_close_to_tell": 1}, "on_each_pair's_order": {"agree": 33, "disagree": 0, "too_close_to_tell": 3}, "mean_difference": 0.158, "mean_absolute_difference_as_percent_of_the_mean_size": 12.6, "mean_absolute_difference_in_changes_between_members_as_percent_of_their_mean_size": 13.5}}}, {"quantity": "activation energy in the easiest direction less the perfect crystal's, in eV", "methods_and_checks": ["r²SCAN forms and saddles in the DFT code, from a learned potential's search, with the other methods as single points on those structures, scaled to their own lattices. They're at 0 K, with one defect in a small periodic cell. Each activation energy counts from the lowest state in its own cell, so a boundary that binds the mover can have a higher one than the crystal and still carry more. H, B, C, N and O were made to travel only as interstitials. This sort missed its lab check, of activation energies in metals. Differences between guests in one metal were off by 0.41 eV, or 148% of their measured size. Differences between metals' self-diffusion were off by 0.50 eV, or 54% of their measured size. Most guests' measurements are of the triple product, which includes segregation, and were compared with the route's top over the guest in the perfect crystal. The median of three of our higher-energy boundaries stood for a polycrystal. Each was taken in its easiest direction, though a real polycrystal needs the harder ones too."], "members": [{"member": "Σ3 (111)[1-10] symmetric tilt boundary", "r²SCAN": -0.34, "PBEsol": -0.32, "RPBE": -0.3}, {"member": "Σ11 (113)[1-10] symmetric tilt boundary", "r²SCAN": -0.57, "PBEsol": -0.48, "RPBE": -0.54}, {"member": "Σ3 (112)[1-10] symmetric tilt boundary", "r²SCAN": -1.12, "PBEsol": -1.24, "RPBE": -1.08}, {"member": "Σ9 (221)[1-10] symmetric tilt boundary", "r²SCAN": -0.92, "PBEsol": -1.13, "RPBE": -0.9}, {"member": "Σ5 (001) twist boundary", "r²SCAN": -0.32, "PBEsol": -0.49, "RPBE": -0.37}, {"member": "Σ7 (321)[-111] symmetric tilt boundary", "r²SCAN": -0.86, "PBEsol": -1.06, "RPBE": -0.84}, {"member": "Σ9 (114)[1-10] symmetric tilt boundary", "r²SCAN": -0.77, "PBEsol": -1.11, "RPBE": -0.85}, {"member": "Σ5 (210)[001] symmetric tilt boundary", "r²SCAN": -0.73, "PBEsol": -0.7, "RPBE": -0.69}, {"member": "Σ5 (310)[001] symmetric tilt boundary", "r²SCAN": -0.8, "PBEsol": -0.97, "RPBE": -0.79}], "agreement": {"margin": 0.05, "all methods": {"on_each_member's_sign": {"agree": 9, "disagree": 0}, "on_each_pair's_order": {"agree": 29, "disagree": 0, "too_close_to_tell": 7}}, "PBEsol against r²SCAN": {"on_each_member's_sign": {"agree": 9, "disagree": 0}, "on_each_pair's_order": {"agree": 30, "disagree": 0, "too_close_to_tell": 6}, "mean_difference": -0.119, "mean_absolute_difference_as_percent_of_the_mean_size": 21.0, "mean_absolute_difference_in_changes_between_members_as_percent_of_their_mean_size": 52.4}, "RPBE against r²SCAN": {"on_each_member's_sign": {"agree": 9, "disagree": 0}, "on_each_pair's_order": {"agree": 30, "disagree": 0, "too_close_to_tell": 6}, "mean_difference": 0.00778, "mean_absolute_difference_as_percent_of_the_mean_size": 5.1, "mean_absolute_difference_in_changes_between_members_as_percent_of_their_mean_size": 14.7}}}, {"quantity": "activation energy of that mover's dilute flux in the easiest direction less the perfect crystal's, in eV (with the segregation energy counted)", "methods_and_checks": ["r²SCAN forms and saddles in the DFT code, from a learned potential's search, with the other methods as single points on those structures, scaled to their own lattices. They're at 0 K, with one defect in a small periodic cell. Each activation energy counts from the lowest state in its own cell, so a boundary that binds the mover can have a higher one than the crystal and still carry more. H, B, C, N and O were made to travel only as interstitials. This sort missed its lab check, of activation energies in metals. Differences between guests in one metal were off by 0.41 eV, or 148% of their measured size. Differences between metals' self-diffusion were off by 0.50 eV, or 54% of their measured size. Most guests' measurements are of the triple product, which includes segregation, and were compared with the route's top over the guest in the perfect crystal. The median of three of our higher-energy boundaries stood for a polycrystal. Each was taken in its easiest direction, though a real polycrystal needs the harder ones too."], "members": [{"member": "Σ3 (111)[1-10] symmetric tilt boundary", "r²SCAN": -0.32, "PBEsol": -0.31, "RPBE": -0.29}, {"member": "Σ11 (113)[1-10] symmetric tilt boundary", "r²SCAN": -1.12, "PBEsol": -1.14, "RPBE": -1.04}, {"member": "Σ3 (112)[1-10] symmetric tilt boundary", "r²SCAN": -2.18, "PBEsol": -2.36, "RPBE": -2.0}, {"member": "Σ9 (221)[1-10] symmetric tilt boundary", "r²SCAN": -2.66, "PBEsol": -2.84, "RPBE": -2.42}, {"member": "Σ5 (001) twist boundary", "r²SCAN": -1.53, "PBEsol": -1.54, "RPBE": -1.4}, {"member": "Σ7 (321)[-111] symmetric tilt boundary", "r²SCAN": -2.3, "PBEsol": -2.44, "RPBE": -2.11}, {"member": "Σ9 (114)[1-10] symmetric tilt boundary", "r²SCAN": -2.6, "PBEsol": -2.85, "RPBE": -2.41}, {"member": "Σ5 (210)[001] symmetric tilt boundary", "r²SCAN": -2.43, "PBEsol": -2.41, "RPBE": -2.22}, {"member": "Σ5 (310)[001] symmetric tilt boundary", "r²SCAN": -2.72, "PBEsol": -2.82, "RPBE": -2.48}], "agreement": {"margin": 0.05, "all methods": {"on_each_member's_sign": {"agree": 9, "disagree": 0}, "on_each_pair's_order": {"agree": 31, "disagree": 0, "too_close_to_tell": 5}}, "PBEsol against r²SCAN": {"on_each_member's_sign": {"agree": 9, "disagree": 0}, "on_each_pair's_order": {"agree": 31, "disagree": 0, "too_close_to_tell": 5}, "mean_difference": -0.0944, "mean_absolute_difference_as_percent_of_the_mean_size": 5.1, "mean_absolute_difference_in_changes_between_members_as_percent_of_their_mean_size": 12.7}, "RPBE against r²SCAN": {"on_each_member's_sign": {"agree": 9, "disagree": 0}, "on_each_pair's_order": {"agree": 35, "disagree": 0, "too_close_to_tell": 1}, "mean_difference": 0.166, "mean_absolute_difference_as_percent_of_the_mean_size": 8.3, "mean_absolute_difference_in_changes_between_members_as_percent_of_their_mean_size": 9.0}}}]}